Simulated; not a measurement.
{"series": "Diffusion of Sb in place of Si, with one Si vacancy, along grain boundaries of CoSi2 (fluorite)", "what_changes": "the boundary", "about": "These values are gathered from the members' own records, and the series may have further members that aren't given here. A pair of members is compared in the methods that have both. The methods disagree on it if two put it in opposite orders, each by more than any stated margin, and it's otherwise too close to tell if one is within that margin. Signs are counted likewise. A percentage is null where the mean size is within the margin. Agreement between methods doesn't show that they're right.", "quantities": [{"quantity": "migration barrier in the easiest direction, in eV", "methods_and_checks": ["r²SCAN forms and saddles in the DFT code, from a learned potential's search, with the other methods as single points on those structures, scaled to their own lattices. They're at 0 K, with one defect in a small periodic cell. Each migration barrier counts from the lowest state in its own cell, so a boundary that binds the mover can have a higher one than the crystal and still carry more. A migration barrier leaves out the cost of forming the defect. Antisites weren't sought beside a guest, while one of the host's own defects stands for any small group that was found with that atom less or more. Too few measurements could be compared to pass or fail our migration barriers in conducting compounds. The mean error of r²SCAN was 1.56 eV for 3 loosely measured activation energies of guests in films of TiN (205% of their size, with all of ours too high). Such measurements disagree widely, and a film may have open gaps between its grains. "], "members": [{"member": "Σ3 (112)[1-10] symmetric tilt boundary", "r²SCAN": 1.72, "PBEsol": 1.75, "RPBE": 1.53}, {"member": "Σ11 (113)[1-10] symmetric tilt boundary", "note": "At the boundary a lone Si vacancy's lowest form has antisites in r²SCAN. Those weren't sought systematically beside the guest, so the pair may be only metastable, and its values don't compare with that vacancy's.", "r²SCAN": 2.66, "PBEsol": 2.58, "RPBE": 2.34}, {"member": "Σ5 (310)[001] symmetric tilt boundary", "note": "At the boundary a lone Si vacancy's lowest form has antisites in r²SCAN. Those weren't sought systematically beside the guest, so the pair may be only metastable, and its values don't compare with that vacancy's.", "r²SCAN": 2.82, "PBEsol": 2.33, "RPBE": 2.27}], "agreement": {"margin": 0.05, "all methods": {"on_each_member's_sign": {"agree": 3, "disagree": 0}, "on_each_pair's_order": {"agree": 2, "disagree": 1}}, "PBEsol against r²SCAN": {"on_each_member's_sign": {"agree": 3, "disagree": 0}, "on_each_pair's_order": {"agree": 2, "disagree": 1}, "mean_difference": -0.18, "mean_absolute_difference_as_percent_of_the_mean_size": 8.3, "mean_absolute_difference_in_changes_between_members_as_percent_of_their_mean_size": 47.3}, "RPBE against r²SCAN": {"on_each_member's_sign": {"agree": 3, "disagree": 0}, "on_each_pair's_order": {"agree": 2, "disagree": 1}, "mean_difference": -0.353, "mean_absolute_difference_as_percent_of_the_mean_size": 14.7, "mean_absolute_difference_in_changes_between_members_as_percent_of_their_mean_size": 32.7}}}, {"quantity": "segregation energy of the lowest state, in eV (negative where it's bound)", "methods_and_checks": ["r²SCAN forms and saddles in the DFT code, from a learned potential's search, with the other methods as single points on those structures, scaled to their own lattices. They're at 0 K, with one defect in a small periodic cell. Each migration barrier counts from the lowest state in its own cell, so a boundary that binds the mover can have a higher one than the crystal and still carry more. A migration barrier leaves out the cost of forming the defect. Antisites weren't sought beside a guest, while one of the host's own defects stands for any small group that was found with that atom less or more. Too few measurements could be compared to pass or fail our migration barriers in conducting compounds. The mean error of r²SCAN was 1.56 eV for 3 loosely measured activation energies of guests in films of TiN (205% of their size, with all of ours too high). Such measurements disagree widely, and a film may have open gaps between its grains. "], "members": [{"member": "Σ3 (112)[1-10] symmetric tilt boundary", "r²SCAN": -1.61, "PBEsol": -1.54, "RPBE": -1.46}, {"member": "Σ11 (113)[1-10] symmetric tilt boundary", "note": "At the boundary a lone Si vacancy's lowest form has antisites in r²SCAN. Those weren't sought systematically beside the guest, so the pair may be only metastable, and its values don't compare with that vacancy's.", "r²SCAN": -2.46, "PBEsol": -2.34, "RPBE": -2.18}, {"member": "Σ5 (310)[001] symmetric tilt boundary", "note": "At the boundary a lone Si vacancy's lowest form has antisites in r²SCAN. Those weren't sought systematically beside the guest, so the pair may be only metastable, and its values don't compare with that vacancy's.", "r²SCAN": -2.44, "PBEsol": -2.14, "RPBE": -2.02}], "agreement": {"margin": 0.05, "all methods": {"on_each_member's_sign": {"agree": 3, "disagree": 0}, "on_each_pair's_order": {"agree": 2, "disagree": 0, "too_close_to_tell": 1}}, "PBEsol against r²SCAN": {"on_each_member's_sign": {"agree": 3, "disagree": 0}, "on_each_pair's_order": {"agree": 2, "disagree": 0, "too_close_to_tell": 1}, "mean_difference": 0.163, "mean_absolute_difference_as_percent_of_the_mean_size": 7.5, "mean_absolute_difference_in_changes_between_members_as_percent_of_their_mean_size": 27.1}, "RPBE against r²SCAN": {"on_each_member's_sign": {"agree": 3, "disagree": 0}, "on_each_pair's_order": {"agree": 2, "disagree": 0, "too_close_to_tell": 1}, "mean_difference": 0.283, "mean_absolute_difference_as_percent_of_the_mean_size": 13.1, "mean_absolute_difference_in_changes_between_members_as_percent_of_their_mean_size": 31.8}}}, {"quantity": "migration barrier in the easiest direction less the perfect crystal's, in eV", "methods_and_checks": ["r²SCAN forms and saddles in the DFT code, from a learned potential's search, with the other methods as single points on those structures, scaled to their own lattices. They're at 0 K, with one defect in a small periodic cell. Each migration barrier counts from the lowest state in its own cell, so a boundary that binds the mover can have a higher one than the crystal and still carry more. A migration barrier leaves out the cost of forming the defect. Antisites weren't sought beside a guest, while one of the host's own defects stands for any small group that was found with that atom less or more. Too few measurements could be compared to pass or fail our migration barriers in conducting compounds. The mean error of r²SCAN was 1.56 eV for 3 loosely measured activation energies of guests in films of TiN (205% of their size, with all of ours too high). Such measurements disagree widely, and a film may have open gaps between its grains. "], "members": [{"member": "Σ3 (112)[1-10] symmetric tilt boundary", "r²SCAN": 0.11, "PBEsol": 0.31, "RPBE": 0.17}, {"member": "Σ11 (113)[1-10] symmetric tilt boundary", "note": "At the boundary a lone Si vacancy's lowest form has antisites in r²SCAN. Those weren't sought systematically beside the guest, so the pair may be only metastable, and its values don't compare with that vacancy's.", "r²SCAN": 1.04, "PBEsol": 1.15, "RPBE": 0.98}, {"member": "Σ5 (310)[001] symmetric tilt boundary", "note": "At the boundary a lone Si vacancy's lowest form has antisites in r²SCAN. Those weren't sought systematically beside the guest, so the pair may be only metastable, and its values don't compare with that vacancy's.", "r²SCAN": 1.2, "PBEsol": 0.9, "RPBE": 0.9}], "agreement": {"margin": 0.05, "all methods": {"on_each_member's_sign": {"agree": 3, "disagree": 0}, "on_each_pair's_order": {"agree": 2, "disagree": 1}}, "PBEsol against r²SCAN": {"on_each_member's_sign": {"agree": 3, "disagree": 0}, "on_each_pair's_order": {"agree": 2, "disagree": 1}, "mean_difference": 0.00333, "mean_absolute_difference_as_percent_of_the_mean_size": 26.0, "mean_absolute_difference_in_changes_between_members_as_percent_of_their_mean_size": 45.9}, "RPBE against r²SCAN": {"on_each_member's_sign": {"agree": 3, "disagree": 0}, "on_each_pair's_order": {"agree": 2, "disagree": 1}, "mean_difference": -0.1, "mean_absolute_difference_as_percent_of_the_mean_size": 17.9, "mean_absolute_difference_in_changes_between_members_as_percent_of_their_mean_size": 33.0}}}, {"quantity": "activation energy of that mover's dilute flux in the easiest direction less the perfect crystal's, in eV (with the segregation energy counted)", "methods_and_checks": ["r²SCAN forms and saddles in the DFT code, from a learned potential's search, with the other methods as single points on those structures, scaled to their own lattices. They're at 0 K, with one defect in a small periodic cell. Each migration barrier counts from the lowest state in its own cell, so a boundary that binds the mover can have a higher one than the crystal and still carry more. A migration barrier leaves out the cost of forming the defect. Antisites weren't sought beside a guest, while one of the host's own defects stands for any small group that was found with that atom less or more. Too few measurements could be compared to pass or fail our migration barriers in conducting compounds. The mean error of r²SCAN was 1.56 eV for 3 loosely measured activation energies of guests in films of TiN (205% of their size, with all of ours too high). Such measurements disagree widely, and a film may have open gaps between its grains. "], "members": [{"member": "Σ3 (112)[1-10] symmetric tilt boundary", "r²SCAN": -1.5, "PBEsol": -1.23, "RPBE": -1.29}, {"member": "Σ11 (113)[1-10] symmetric tilt boundary", "note": "At the boundary a lone Si vacancy's lowest form has antisites in r²SCAN. Those weren't sought systematically beside the guest, so the pair may be only metastable, and its values don't compare with that vacancy's.", "r²SCAN": -1.42, "PBEsol": -1.19, "RPBE": -1.2}, {"member": "Σ5 (310)[001] symmetric tilt boundary", "note": "At the boundary a lone Si vacancy's lowest form has antisites in r²SCAN. Those weren't sought systematically beside the guest, so the pair may be only metastable, and its values don't compare with that vacancy's.", "r²SCAN": -1.24, "PBEsol": -1.25, "RPBE": -1.12}], "agreement": {"margin": 0.05, "all methods": {"on_each_member's_sign": {"agree": 3, "disagree": 0}, "on_each_pair's_order": {"agree": 0, "disagree": 1, "too_close_to_tell": 2}}, "PBEsol against r²SCAN": {"on_each_member's_sign": {"agree": 3, "disagree": 0}, "on_each_pair's_order": {"agree": 0, "disagree": 1, "too_close_to_tell": 2}, "mean_difference": 0.163, "mean_absolute_difference_as_percent_of_the_mean_size": 12.3, "mean_absolute_difference_in_changes_between_members_as_percent_of_their_mean_size": 107.7}, "RPBE against r²SCAN": {"on_each_member's_sign": {"agree": 3, "disagree": 0}, "on_each_pair's_order": {"agree": 3, "disagree": 0}, "mean_difference": 0.183, "mean_absolute_difference_as_percent_of_the_mean_size": 13.2, "mean_absolute_difference_in_changes_between_members_as_percent_of_their_mean_size": 38.5}}}]}